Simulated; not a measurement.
{"reaction": "GeH4 + H2O2 → GeH3OOH + H2", "what": "Protolysis in the gas: the OOH of H2O2 takes the place of H on Ge, and that leaves with its H.", "about": "One reaction of two uncharged molecules in the gas. The first is a precursor for atomic layer or chemical vapour deposition, a fragment of one or the product of its earlier exchanges, and the other a co-reactant, etchant, by-product or radical that it may meet. Such reactions run where doses overlap, and are only analogues of those on a surface. The reaction was listed by rule, so the same pair may react faster in another way, and its molecules may never have been made. Each is taken as a monomer, though some, such as BH3 and many of Al's, dimerise. Formulas show which atoms are joined, and no multiple bonds.", "method": {"program": "PySCF 2.15.1, in Gaussian basis sets with density fitting. Elements beyond Kr have scalar-relativistic core potentials, and lighter ones no relativity.", "search": "The learned potential OrbMol-v2 searched each molecule's shapes, conformers and spins. It sought the path from random guesses with the bonds half made, and by drawing the free molecules together, and followed each saddle down on both sides. Isomers of one complex are taken to interconvert freely.", "structures": "The lowest few forms of each molecule and the lowest path's saddles were relaxed in ωB97X-D3(BJ), in def2-TZVP with def2-SVP on C and H. So were that path's intermediates, and the reactants' complex and the deepest one where the potential binds them by over 34 kJ/mol, in one whole spin. That functional also gave the harmonic vibrations (by finite differences), the dipoles, the Mayer bond orders and the Hirshfeld charges, whose free atoms are spherical, spin-restricted Hartree–Fock ones.", "energies": "Single points on those structures in def2-TZVPD, with no counterpoise correction. ωB97M-V is the main method, and each molecule has the spin that is lowest in it. Open shells are unrestricted, and so is a singlet saddle, pair's complex or molecule with a partly filled d shell, where ωB97X-D3(BJ) finds that lower. Those states were tested for stability only in that functional, from which the others start. The d⁰ molecules of Cr, Ru and Os were tested too, unless a doubt says otherwise, but are taken as open shells only where all four functionals prefer that by 8 kJ/mol or more, since exact exchange favours it. Other singlet molecules are restricted and untested. r²SCAN has no exact exchange, and usually puts barriers too low. Spin–orbit coupling is left out, but for the levels of free O, OH and halogen atoms, which are from separate first-order PBE0 runs in our DFT code.", "CCSD(T)": "On restricted Hartree–Fock orbitals with a frozen core, in def2-TZVPP, plus MP2's change on going to def2-QZVPP. It isn't extrapolated to a complete basis. Transition metals' outer s and p shells, and the d shells of Ga to Br and In to I, are correlated in these valence bases with no counterpoise correction, which overbinds their saddles and complexes (by up to 26 kJ/mol, or 39%, in a few tests in MP2).", "thermal_terms": "Ideal gases at 1 bar, of rigid rotors with unscaled harmonic vibrations, each in one conformer. The entropy of modes under about 100 cm⁻¹ is damped by Grimme's formula. All the methods share these terms.", "rates": "Transition-state theory from the free reactants over each saddle, with Eckart's tunnelling. That is in series with their meeting, as hard spheres 5 Å across, and with the products' parting, by detailed balance with such a meeting (or for a single product, with its falling apart at kT/h). They're forward rates, in the limit of high pressure, with any complex in a steady state. An error of 10 kJ/mol changes one eightfold at 300 °C. The shared entropies' error can be tenfold too, and isn't in the spread."}, "known_errors": ["Against measurements on small molecules, ωB97M-V missed three of our five marks. Its reaction enthalpies are off by 7 kJ/mol on average (8%) in 27 cases with no transition metal, which passed, and by 20 (24%) in 14 with one, which missed. Its 16 rates of abstraction are off threefold on average, which passed. Its 12 other rates are off twentyfold, and their changes between like cases by 106%, which missed. The worst are its only two of transition metals: Ti(NMe2)4 with NH3 is ten million times too slow, for no known reason, and Fe(CO)4 with H2, which changes spin, 20,000 times too fast. Its 20 activation energies are off by 7 kJ/mol (42%), which missed. In that order CCSD(T), which lacks that Ti case, is off by 6%, 16%, elevenfold, eightfold and 21%. Four more cases have no calculated rate. Nearly all the rates are of silanes and germanes, and none is of Mo, W, Ru, Rh or Ir, nor of an exchange between centres, a silylation, an addition to an oxo or a transfer of O.", "In 47 random cases with a rate, most of them small, a separate search from other random starts gave one over ten times higher in 1 (2%), by 300,000 times, and over ten times lower in 2.", "DFT refines only the potential's lowest saddle for a stage, unless that fails. "], "molecules": {"GeH4": {"spin": "singlet", "reacting_bonds": ["Ge–H 1.53 Å, order 0.96"], "charges_e": ["Ge +0.24"], "dipole_D": 0.0, "symmetry_number": 12}, "H2O2": {"spin": "singlet", "reacting_bonds": ["H–O 0.97 Å, order 0.98"], "dipole_D": 1.85, "symmetry_number": 2}, "GeH3OOH": {"spin": "singlet", "reacting_bonds": ["Ge–O 1.81 Å, order 0.91; summed over that group's 2 donor atoms, 0.97"], "charges_e": ["Ge +0.37"], "dipole_D": 1.66, "symmetry_number": 1}, "H2": {"spin": "singlet", "reacting_bonds": ["H–H 0.76 Å, order 1.00"], "dipole_D": 0.0, "symmetry_number": 2}}, "reaction_enthalpy_at_298_K_kJ_mol": {"ωB97M-V": -12.0, "PW6B95-D3(BJ)": -12.6, "PBE0-D3(BJ)": -5.6, "r²SCAN-D4": -18.2, "CCSD(T)": -12.7, "range": "12.6 kJ/mol, 103% of their mean size", "signs": "agree"}, "of_which_zero_point_kJ_mol": -15.3, "reaction_entropy_at_298_K_J_mol_K": -12.3, "ωB97M-V_reaction_free_energy_at_1_bar_kJ_mol": {"100 °C": -7.6, "200 °C": -7.0, "300 °C": -6.7, "400 °C": -6.8}, "paths": [{"whole_spin": "singlet", "tries": 216, "path": "The lowest found. A lower one may exist.", "stages": [{"saddle_between": "the reactants' complex and the products' complex, by descents in DFT", "imaginary_mode_cm-1": "1331i", "enthalpy_over_the_free_reactants_at_298_K_kJ_mol": {"ωB97M-V": 176.2, "PW6B95-D3(BJ)": 172.7, "PBE0-D3(BJ)": 164.5, "r²SCAN-D4": 152.0, "CCSD(T)": 186.6, "range": "34.6 kJ/mol, 20% of their mean size", "signs": "agree"}, "of_which_zero_point_kJ_mol": -6.9, "entropy_at_298_K_J_mol_K": -126.7, "parting": ["Ge–H 1.90 Å, order 0.48", "H–O 1.18 Å, order 0.47"], "forming": ["Ge–O 2.06 Å, order 0.48; summed over that group's 2 donor atoms, 0.51", "H–H 1.06 Å, order 0.44"], "charge_on_the_first_reactants_atoms_e": 0.03, "structure_Å": "Ge 0.00 0.00 0.00; H 0.60 -0.18 1.39; H 1.33 -1.09 -0.82; H -1.51 0.30 0.10; H 0.61 1.18 -0.78; O -1.27 -2.74 0.27; H -1.95 -3.09 -0.33; O -0.53 -1.90 -0.61; H 0.64 -1.88 -0.70"}]}], "rates": {"°C": [100, 200, 300, 400], "log10_rate_constant_cm3_per_molecule_and_s": {"ωB97M-V": [-37.1, -32.0, -28.5, -26.1], "PW6B95-D3(BJ)": [-36.6, -31.6, -28.2, -25.8], "PBE0-D3(BJ)": [-35.5, -30.7, -27.5, -25.2], "r²SCAN-D4": [-33.7, -29.3, -26.3, -24.2], "CCSD(T)": [-38.6, -33.1, -29.5, -26.9], "range": [4.9, 3.8, 3.2, 2.7]}, "ωB97M-V_log10_chance_per_collision": [-27.7, -22.7, -19.3, -16.9], "ωB97M-V_limited_at_300_°C_by": "a saddle", "ωB97M-V_tunnelling_factor_at_the_highest_saddle": [4.2, 2.2, 1.7, 1.4]}, "run_times": ["search over shapes, conformers and spins, with the learned potential OrbMol-v2, 4 runs (2 to 7 atoms): 10 to 43 s each on 4 vCPUs (AMD EPYC, Intel Xeon).", "ωB97X-D3(BJ) relaxations and vibrations, and single points in four functionals, in PySCF, 4 runs (2 to 7 atoms): 8 to 147 s each on 4 vCPUs (AMD EPYC).", "search for a reaction's path, with the learned potential OrbMol-v2, 2 runs (9 atoms): 190 to 317 s each on 16 vCPUs (AMD EPYC).", "ωB97X-D3(BJ) saddle search and vibrations, and single points in four functionals, in PySCF (9 atoms): 572 s on 4 vCPUs (AMD EPYC).", "CCSD(T) in a triple-zeta basis, and MP2 in that and a quadruple-zeta one, in PySCF, 2 runs (7 to 9 atoms): 91 to 212 s each on 8 vCPUs (AMD EPYC, Intel Xeon).", "CCSD(T) in a triple-zeta basis, and MP2 in that and a quadruple-zeta one, in PySCF, 3 runs (2 to 5 atoms): 4 to 44 s each on 4 vCPUs (AMD EPYC)."]}